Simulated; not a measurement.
{"property": "local vibrational modes of a defect", "host": "4H-SiC", "formula": "SiC", "defect": "B on a site of Si paired with an interstitial C", "symbol": "B_Si–C_i", "charge": "-1", "space_group_of_the_host": "P6_3mc", "series": ["Local modes of B on a site of Si paired with another defect, in 4H-SiC", "Local modes of B_Si–C_i in 4H-SiC, by charge", "Local modes of B_Si–C_i(-1) across hosts"], "method": "Every value is calculated by DFT, and not measured, in the plane-wave PAW program VASP 6.6.1, and is in the meta-GGA r²SCAN unless it's under another method's name. The cell has 96 sites, on the lattice of r²SCAN in our DFT code, with one mean-value k-point, a cutoff of 500 eV and the PAW files B_GW, C_GW_new and Si. Its charge has a uniform background, and its forces no correction for that. Each run began with a rough one in PBEsol, from neutral atoms, whose mismatch in charge can set off a BRMIX warning there. The form and spin that it starts from were the lowest at this charge in HSE06, in a search of many sites, shapes and spins in our DFT code, on an earlier build, in which this charge is stable for some Fermi levels. That leaves out states whose carrier spreads into the host's bands. Such a search misses a lower form in about 4% of cases. r²SCAN relaxed that start, and moved each light atom (C#2 and B#1) by ±0.02 Å along three axes. The other force constants began as the perfect supercell's in r²SCAN, with guessed springs for new bonds. Those that a local mode needs were then calculated, by further moves along it, until at least 95% of it lay along calculated moves. That analysis is by our own code. To compare methods, the screened hybrid HSE06 and the GGAs PBEsol and RPBE were each set to relax the defect in that cell, and to move it there along the highest of those modes, up to three (only the highest of a degenerate set), allowing for a small change in their shape. All keep that one lattice. Each method's own would change its values. There is no dispersion term, spin–orbit coupling, temperature or zero-point expansion of the lattice.", "lab_check": "For modes of heavier atoms, r²SCAN passed a check against 45 measured lines in semiconductors, with none in an oxide. It found no mode for one. Its harmonic values of the rest were 2.0% off on average and 9% at worst, and its changes between defects in one host were 8% off, with the right sign in 269 of the 270 that were over 3%. HSE06 was about 2% off, and PBEsol and RPBE 3 to 4% too low. Over both H and heavier atoms, 45 isotope shifts were 4.6% off. Most of the measured lines were read in abstracts, reviews and tables, and no mode in a gap of the host's bands was among them.", "known_error": "In 95 defects in oxides, nitrides and other crystals with wide gaps, a cell of about twice this size changed local modes by 0.5% on average and 2.6% at most, but for one that relaxed otherwise. A 2×2×2 k-mesh changed those of about 120 defects by 0.2% on average and 3% at most. Harder PAW files at 950 eV changed 115 defects' modes by 0.5% on average and 7% at most. Moving every atom changed three defects' by at most 0.2%. A mode near a band's edge can count as local in one cell and not in another, and one can be missed if it's weakly localised, above all in a gap, or if it lies mostly on a displaced neighbour. Under 1,000 cm⁻¹ HSE06's values, which come from its forces, are now and then rough. ", "definitions": "A local mode here lies outside the perfect crystal's phonon bands (over 1% above their top, or in a gap and 2.5% clear of them), and has at least 30% of its kinetic energy on the light atoms and their neighbours. The defect's other atoms may have modes of their own, which are given apart, and only where they were calculated and lie over 2% above the bands. The point group is that of the atoms within about 3 Å of the defect, to 0.05 Å. Modes that it makes degenerate are given as one, at their mean, since the cell's shape and its k-points can split them, and can lower the point group too. Wavenumbers are harmonic unless they're called anharmonic, and are for each element's commonest isotope. Whether a mode shows in infrared absorption or Raman scattering isn't calculated. A light atom's force constants and own wavenumbers are with every other atom held, along its three principal axes, and aren't lines of a spectrum. Its quartiles are those of the wavenumbers among which its kinetic energy along that axis is shared once all atoms move. Inside the host's bands these are rough, since they rest mostly on the perfect crystal's force constants, and are no sharp lines. A small v is a vacancy.", "structure_in_r²SCAN": {"shape": "One B lies 0.64 Å from a 4-fold site of Si, with 3 C at 1.48 to 1.61 Å. One C lies 0.92 Å from a 4-fold site of Si, with 1 B at 1.48 Å and 2 C at 1.60 Å. Those two atoms are 1.48 Å apart.", "point_group": "Cs", "atoms_Å": {"B#1": "0.000 0.000 0.000", "C#2": "1.195 -0.665 -0.569", "C#3": "0.201 -0.119 1.558", "C#4": "1.992 0.576 -1.183", "C#5": "0.512 -1.986 -1.171", "C#6": "-1.129 0.659 -0.940"}, "largest_force_left_eV/Å": 0.008}, "electrons_in_r²SCAN": {"net_spin_μB": 0, "least_gap_within_one_spin_at_the_k_point_eV": 1.75, "energies_of_other_net_spins_above_it_unrelaxed_eV": {"2 μB": 1.7}}, "top_of_the_host's_phonon_bands_in_r²SCAN": "956 cm⁻¹, from the force constants of a perfect cell of 160 sites. Those lack the long-range field of the longest longitudinal optical waves, which may lie higher, or in a gap. Without that field a gap among the optical bands can also close, and a mode in it then isn't listed.", "local_modes": [{"r²SCAN_wavenumber_cm⁻¹": 1309, "degeneracy": 1, "lies": "37% above the host's phonon bands", "motion": "It's shared by B#1 and C#2.", "shares_of_its_kinetic_energy": {"B#1": 0.5, "C#2": 0.48}, "moves_for_a_longest_of_1": {"B#1": "-0.81 0.45 0.39", "C#2": "0.74 -0.40 -0.44", "C#4": "-0.03 -0.01 0.09", "C#5": "-0.01 0.02 0.08", "C#6": "0.07 -0.04 0.00"}, "changes_of_bonds_with_those_moves": {"B#1–C#2": 1.94, "C#2–C#4": -0.28, "C#2–C#5": -0.22, "B#1–C#3": -0.26, "B#1–C#6": -0.59}, "direction_of_B#1's_move": "67° from the c axis", "isotopes_in_r²SCAN": [{"change": "¹³C in place of ¹²C at C#2", "wavenumber_cm⁻¹": 1284, "shift_cm⁻¹": -24.4}, {"change": "¹⁰B in place of ¹¹B at B#1", "wavenumber_cm⁻¹": 1341, "shift_cm⁻¹": 32.4}], "by_method_cm⁻¹": {"r²SCAN": 1309, "HSE06": 1322, "PBEsol": 1277, "RPBE": 1283, "r²SCAN with harder PAW files at 950 eV": 1314}, "methods'_range_as_%_of_their_mean": 3.5}, {"r²SCAN_wavenumber_cm⁻¹": 1042, "degeneracy": 1, "lies": "9% above the host's phonon bands", "shares_of_its_kinetic_energy": {"B#1": 0.47, "C#3": 0.34, "C#6": 0.09}, "moves_for_a_longest_of_1": {"B#1": "-0.23 0.16 -0.96", "C#2": "0.05 -0.03 -0.08", "C#3": "-0.01 -0.02 0.81", "C#4": "-0.03 -0.03 0.11", "C#5": "0.01 0.03 0.10", "C#6": "0.19 -0.12 0.34"}, "changes_of_bonds_with_those_moves": {"C#2–C#4": -0.11, "C#2–C#5": -0.11, "B#1–C#3": 1.79, "B#1–C#6": -1.16}, "direction_of_B#1's_move": "16° from the c axis", "isotopes_in_r²SCAN": [{"change": "¹⁰B in place of ¹¹B at B#1", "wavenumber_cm⁻¹": 1067, "shift_cm⁻¹": 25.2}, {"change": "¹³C in place of ¹²C at C#3", "wavenumber_cm⁻¹": 1029, "shift_cm⁻¹": -12.8}], "by_method_cm⁻¹": {"r²SCAN": 1042, "HSE06": 1061, "PBEsol": 1054, "RPBE": 1051, "r²SCAN with harder PAW files at 950 eV": 1049}, "methods'_range_as_%_of_their_mean": 1.8}, {"r²SCAN_wavenumber_cm⁻¹": 696, "degeneracy": 1, "lies": "in the gap between the host's phonon bands, from 627 to 740 cm⁻¹", "motion": "It's mostly a motion of other atoms, with under a tenth of its kinetic energy on C#2 and B#1.", "shares_of_its_kinetic_energy": {"C#5": 0.32, "C#4": 0.26, "C#6": 0.07}, "moves_for_a_longest_of_1": {"B#1": "-0.17 0.10 0.13", "C#2": "-0.06 0.11 0.14", "C#3": "0.04 -0.03 0.19", "C#4": "0.62 0.66 -0.05", "C#5": "-0.41 -0.91 0.04", "C#6": "-0.31 0.19 0.28"}, "changes_of_bonds_with_those_moves": {"C#2–C#4": 0.84, "C#2–C#5": 1.03}, "by_method_cm⁻¹": {"r²SCAN": 696, "HSE06": 712, "PBEsol": 703, "RPBE": 699, "r²SCAN with harder PAW files at 950 eV": 697}, "methods'_range_as_%_of_their_mean": 2.4}], "light_atoms_in_r²SCAN": [{"atom": "C#2", "neighbours_Å": {"B#1": 1.482, "C#4": 1.598, "C#5": 1.605}, "principal_axes": [{"axis": "-0.76 0.41 0.51", "force_constant_eV/Å²": 44.4, "own_wavenumber_cm⁻¹": 1003, "quartiles_cm⁻¹": [480, 950, 1310]}, {"axis": "-0.46 -0.89 0.02", "force_constant_eV/Å²": 18.9, "own_wavenumber_cm⁻¹": 655, "quartiles_cm⁻¹": [370, 580, 820]}, {"axis": "-0.46 0.22 -0.86", "force_constant_eV/Å²": 14.4, "own_wavenumber_cm⁻¹": 572, "quartiles_cm⁻¹": [480, 550, 610]}]}, {"atom": "B#1", "neighbours_Å": {"C#2": 1.482, "C#3": 1.575, "C#6": 1.61}, "principal_axes": [{"axis": "0.79 -0.43 -0.44", "force_constant_eV/Å²": 41.5, "own_wavenumber_cm⁻¹": 1012, "quartiles_cm⁻¹": [480, 1040, 1310]}, {"axis": "0.37 -0.24 0.90", "force_constant_eV/Å²": 28.0, "own_wavenumber_cm⁻¹": 832, "quartiles_cm⁻¹": [530, 900, 1040]}, {"axis": "-0.49 -0.87 -0.02", "force_constant_eV/Å²": 13.4, "own_wavenumber_cm⁻¹": 576, "quartiles_cm⁻¹": [520, 560, 590]}]}], "bonds_by_method_Å": {"B#1–C#2": {"r²SCAN": 1.482, "HSE06": 1.484, "PBEsol": 1.49, "RPBE": 1.49, "r²SCAN with harder PAW files at 950 eV": 1.482}}, "host_crystal": {"primitive_cell_Å": ["3.0779 0.0000 0.0000", "-1.5390 2.6655 0.0000", "0.0000 0.0000 10.0772"], "supercell_matrices": {"96 sites": [[4, 2, 0], [-2, 2, 0], [1, 2, 1]]}}, "run_times": ["r²SCAN relaxation, force constants and local modes, in VASP, in the small cell (97 atoms): 5,778 s on 16 vCPUs (AMD EPYC).", "HSE06 relaxation and displacements, in VASP, in the small cell (97 atoms): 1,300 s on 32 vCPUs (AMD EPYC).", "PBEsol relaxation and displacements, in VASP, in the small cell (97 atoms): 369 s on 16 vCPUs (AMD EPYC).", "RPBE relaxation and displacements, in VASP, in the small cell (97 atoms): 343 s on 16 vCPUs (AMD EPYC).", "r²SCAN relaxation and displacements, in VASP, in the small cell, with harder PAW files at 950 eV (97 atoms): 7,552 s on 16 vCPUs (AMD EPYC).", "r²SCAN single point at another spin, in VASP, in the small cell (97 atoms): 183 s on 16 vCPUs (AMD EPYC)."]}